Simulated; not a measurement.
{"formula": "Y2Rh6BC", "space_group": "Fm-3m", "property": "phonon spectrum", "method": {"name": "harmonic phonons by finite displacements in r²SCAN", "program": "The DFT code for the forces and phonopy 4.13 for the interpolation, with our own scripts for the force constants and sums", "known_error": "In our tests on crystals that r²SCAN makes metals without moments, the entropy at 298 K was typically 2% from the measured one and at worst 13% too low (13 crystals), the highest optical frequency at Γ, without any longitudinal shift, typically 4% and at worst 14% (14), and the zone's boundary wasn't tested."}, "notes": ["The force constants are from frozen waves at 3 distinct wavevectors, on a superlattice that is at least 11 Å across.", "The electrons are smeared by 0.15 eV, which weakens any anomaly that comes from the Fermi surface.", "The sums over the modes are given whether or not the crystal survives to each temperature, and leave out anharmonicity, thermal expansion and the electrons' part.", "The k-points can move a metal's low modes far: in our tests a denser mesh raised one by half in one metal, and made a large imaginary one real in another.", "An instability that the Fermi surface causes between the calculated wavevectors could be missed, as could a weak one to a uniform strain.", "The Debye temperature is that of a Debye spectrum with the same mean frequency, and can lie far from the usual one, which rests on the sound waves.", "The dispersion's lines are in the reciprocal axes of the conventional cell, and run from Γ up to the wave that doubles the primitive cell. A point with * is interpolated, which is least sure for the lowest branches, and can make a real mode imaginary."], "structure": {"cell": {"a": 8.326}, "sites": [["Y", "8c", 0.25, 0.25, 0.25], ["Rh", "24e", 0.2529, 0, 0], ["B", "4a", 0, 0, 0], ["C", "4b", 0.5, 0.5, 0.5]], "relaxed_in": "r²SCAN", "starting_structure": "a guess, made by putting other elements into another crystal's structure, and relaxing or resizing it with learned potentials"}, "values": {"has_imaginary_modes": false, "highest_frequency_cm-1": 628, "optical_frequencies_at_gamma_cm-1": [102, 102, 102, 114, 114, 114, 125, 125, 125, 152, 152, 152, 161, 161, 178, 178, 178, 184, 184, 184, 275, 421, 421, 421, 628, 628, 628], "frequencies_at_zone_boundary_cm-1": {"L": [81, 81, 86, 86, 135, 136, 136, 136, 136, 140, 142, 148, 151, 151, 159, 163, 168, 168, 180, 180, 180, 180, 213, 221, 502, 502, 523, 552, 552, 568], "X": [94, 94, 98, 98, 112, 112, 116, 123, 138, 138, 150, 150, 152, 152, 152, 155, 163, 173, 173, 177, 177, 177, 203, 250, 415, 421, 421, 622, 622, 625]}, "dispersion_cm-1": {"(ζ, 0, 0)": {"ζ = 0": [0, 0, 0, 102, 102, 102, 114, 114, 114, 125, 125, 125, 152, 152, 152, 161, 161, 178, 178, 178, 184, 184, 184, 275, 421, 421, 421, 628, 628, 628], "ζ = 1/2*": [55, 55, 98, 104, 104, 120, 120, 120, 124, 131, 131, 148, 148, 152, 158, 159, 175, 175, 176, 177, 180, 180, 186, 258, 423, 423, 507, 554, 627, 627], "ζ = 1": [94, 94, 98, 98, 112, 112, 116, 123, 138, 138, 150, 150, 152, 152, 152, 155, 163, 173, 173, 177, 177, 177, 203, 250, 415, 421, 421, 622, 622, 625]}, "(ζ, ζ, 0)": {"ζ = 0": [0, 0, 0, 102, 102, 102, 114, 114, 114, 125, 125, 125, 152, 152, 152, 161, 161, 178, 178, 178, 184, 184, 184, 275, 421, 421, 421, 628, 628, 628], "ζ = 1/2*": [70, 79, 102, 108, 111, 126, 128, 130, 132, 139, 142, 144, 147, 151, 160, 168, 169, 172, 176, 178, 180, 180, 200, 239, 423, 501, 515, 550, 561, 628], "ζ = 1": [94, 94, 98, 98, 112, 112, 116, 123, 138, 138, 150, 150, 152, 152, 152, 155, 163, 173, 173, 177, 177, 177, 203, 250, 415, 421, 421, 622, 622, 625]}, "(ζ, ζ, ζ)": {"ζ = 0": [0, 0, 0, 102, 102, 102, 114, 114, 114, 125, 125, 125, 152, 152, 152, 161, 161, 178, 178, 178, 184, 184, 184, 275, 421, 421, 421, 628, 628, 628], "ζ = 1/4*": [50, 50, 91, 101, 101, 123, 125, 125, 128, 136, 136, 148, 149, 149, 149, 164, 164, 176, 178, 178, 180, 182, 182, 260, 450, 450, 462, 601, 601, 609], "ζ = 1/2": [81, 81, 86, 86, 135, 136, 136, 136, 136, 140, 142, 148, 151, 151, 159, 163, 168, 168, 180, 180, 180, 180, 213, 221, 502, 502, 523, 552, 552, 568]}}, "density_of_states": {"bin_width_cm-1": 40, "percent_of_modes": [0, 3, 14, 32, 25, 4, 2, 0, 0, 0, 4, 3, 3, 1, 4, 5]}, "mean_frequency_cm-1": 223, "mean_frequency_by_element_cm-1": {"Y": 154, "Rh": 150, "B": 532, "C": 488}, "debye_temperature_of_the_mean_frequency_K": 427, "widest_gap_cm-1": 140, "branch_groups": [{"branches": 24, "range_cm-1": [0, 275], "kinetic_energy_percent": {"Rh": 74, "Y": 25}}, {"branches": 3, "range_cm-1": [415, 523], "kinetic_energy_percent": {"C": 65, "B": 25}}, {"branches": 3, "range_cm-1": [550, 628], "kinetic_energy_percent": {"B": 69, "C": 29}}], "zero_point_energy_meV_per_atom": 41.4, "vibrational_free_energy_meV_per_atom": {"50 K": 41, "100 K": 38, "200 K": 22, "298 K": -4, "600 K": -125, "1000 K": -343}, "vibrational_entropy_J_per_K_mol_atoms": {"50 K": 2.3, "100 K": 9.4, "200 K": 21.3, "298 K": 29.7, "600 K": 45.9, "1000 K": 58.4}, "isochoric_heat_capacity_J_per_K_mol_atoms": {"50 K": 6.0, "100 K": 14.1, "200 K": 19.9, "298 K": 22.1, "600 K": 24.1, "1000 K": 24.6}, "isochoric_specific_heat_at_298_K_J_per_g_K": 0.27, "mean_on_site_force_constant_N_per_m": {"Y": 132, "Rh": 156, "B": 189, "C": 176}, "rms_displacement_along_one_axis_at_298_K_Å": {"Y": 0.07, "Rh": 0.068, "B": 0.075, "C": 0.074}, "rms_displacement_along_one_axis_at_0_K_Å": {"Y": 0.037, "Rh": 0.035, "B": 0.058, "C": 0.057}}, "ground_state": {"method": "r²SCAN", "program": "dft", "energy_above_hull_meV_per_atom": 0, "magnetic_order": "none"}, "notes_on_the_results": {"notes": ["The zone's boundary is listed only where a wave doubles the cell. The softest mode there has 73% of its kinetic energy on Rh and 27% on Y, and moves the atoms mostly across the wavevector. Y moves furthest."]}, "run_times": {"this_property": ["r²SCAN single point (10 atoms, 864 k-points): 9 s on 4 vCPUs (AMD EPYC).", "r²SCAN single point, 12 runs: from 24 s (10 atoms, 864 k-points) to 2.3 min (20 atoms, 432 k-points) on 16 vCPUs, summing to 10 min.", "phonopy, phonon spectrum and thermal properties from given force constants (10 atoms): 1 s on 4 vCPUs (AMD EPYC).", "phonopy, phonon density of states from given force constants (10 atoms): 1 s on 4 vCPUs (AMD EPYC).", "phonopy, phonon dispersion from given force constants (10 atoms): 1 s on 4 vCPUs (AMD EPYC).", "Together these used 2.7 vCPU-hours."]}}